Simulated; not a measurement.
{"material": "R32 Ni₃S₂(10-11) on Fd-3m Si(110)", "family": "metals on semiconductors and insulators", "design": {"substrate": "Si", "film": "Ni3S2", "fit": 1}, "method": "One abrupt interface between two stoichiometric slabs in vacuum, at 0 K, with the film strained to the substrate. Each crystal was relaxed beforehand in r²SCAN+rVV10 in VASP. The learned potential PET-MAD ranked its faces and endings, and with D3 chose the arrangement, and but for a ferromagnet set the film's thinning and inner displacements and each slab's far face, which DFT holds as they are. r²SCAN+rVV10 in our DFT code (PAW, 480 eV, dipole correction) relaxed up to 6 Å on each side of the interface, and the same atoms of each slab alone, for up to three pairs of endings. The values are those of the pair with the highest work of separation less what its two cuts cost in the potential. Band edges are those of the unstrained bulk crystals in HSE06, plus any spin–orbit shift from r²SCAN in VASP, lined up by the atoms' potentials in each slab's middle, and followed to the interface along any field there.", "check_against_measurements": {"summary": "The barriers were compared with published measurements on 249 pairs, whatever face was measured and with a pair's two barriers related by its measured gap, and were 0.45 eV off for electrons and 0.53 for holes (root mean square), with the largest misses on wide gaps. Their differences between two substrates under one metal beat predicting none, though for electrons only narrowly without the gaps of over 5 eV, but those between two metals on one substrate didn't: they were 0.44 eV off against 0.38, though 70% of those measured at 0.2 eV or more had the right sign. The works were compared with those of 62 pairs, mostly from liquid drops on ceramics or glass and then raised by 28% (the median by which the solid metals' calculated surface energies exceed their liquids' measured surface tensions), and were 0.76 J/m² too high on average, most of all on nitrides, SiC and diamond, and their differences were worse than predicting none (1.04 against 0.54 J/m²). The dipole is unchecked. Where two metals' barriers were calculated to differ by 0.65 eV or more, the measured difference was typically a third of that, so a ranking of metals is the calculation's, and may not hold in real contacts. The 25 electron barriers that were calculated at 0.6 eV or less, with 1.5 eV or more for holes, were 0.5 eV too low on average. About a fifth of the library was added after this comparison: most of its magnets, ordered alloys and semimetals, every crystal of over 24 atoms, and those with Pr, Nd or a noble gas. Eleven electron barriers with those metals, seven of them Cr's, were then 0.77 eV off, or 0.43 without Cr on BN, which was 2.2 eV too low. Three more were stopped unfinished.", "properties": {"electron barrier": {"bar": "missed, with an error in a change of substrate of 0.63 eV, against a bar of 0.40 and 1.31 for predicting no change", "least_change_taken_as_resolved": "0.65 eV"}, "hole barrier": {"bar": "missed, with an error in a change of substrate of 0.80 eV, against a bar of 0.40 and 1.71 for predicting no change", "least_change_taken_as_resolved": "0.8 eV"}}, "failed": {"a barrier's change between two metals on one substrate": "an error of 0.44 eV, against a bar of 0.40 and 0.38 for predicting no change", "work of separation": "an error in a change of 1.04 J/m², against a bar of 0.45 and 0.54 for predicting no change"}}, "known_limit": "Against measurements of liquid metals on crystals with a gap, this method's works of separation did worse than predicting no change. They are those of ideal, clean faces, and can be many times the measured ones, above all on diamond, SiC and nitrides. Our DFT code often warns that a k-mesh, which is shifted off Γ, lacks the crystal's symmetry. For 107 bulk crystals with that warning, the HSE06 gaps were within 0.1 eV of VASP's. Its effect on the slabs is untested. A slab of diamond, Si, Ge or a Si–Ge alloy has its far face, away from the interface, capped with hydrogen, which the counts of atoms include.", "warnings": ["Nothing tests whether the two crystals would react, or whether this interface could be grown. Other faces, endings or oxygen contents can give very different values."], "caution": "Some of these results are doubtful; see the notes after them.", "substrate": {"formula": "Si", "space_group": "Fd-3m", "lattice_lengths_A": [5.431, 5.431, 5.431], "face": "(110)", "cells_in_the_ending": 1, "outer_planes_before_relaxing": "Si₂, Si₂ at 1.9 Å", "hse06_gap_eV": 1.12, "spin_orbit_coupling_included": false, "bare_ionisation_energy_eV": 5.54, "bare_electron_affinity_eV": 4.43}, "film": {"formula": "Ni3S2", "space_group": "R32", "lattice_lengths_A": [5.659, 5.659, 7.032], "face": "(10-11)", "cells_in_the_ending": 1, "outer_planes_before_relaxing": "NiS, Ni at 1.0 Å, NiS at 2.0 Å", "bare_work_function_eV": 4.75}, "fit": "4 cells of Ni₃S₂(10-11) on 3 of Si(110), with [1-210] along [001], in 62.6 Å² and 138 atoms; the film is strained by +0.8% and −4.0% in the plane and +2.0% along its normal", "values": {"electron_barrier_eV": 0.51, "hole_barrier_eV": 0.6, "work_of_separation_J_per_m2": 1.69, "shortest_distance_across_A": 2.24, "interface_dipole_eV": -0.2}, "standard_errors": {}, "definitions": {"electron_barrier_eV": "The substrate's conduction edge less the Fermi level.", "hole_barrier_eV": "The Fermi level less the substrate's valence edge.", "work_of_separation_J_per_m2": "The energy to part the interface into two relaxed slabs, with the film still strained.", "shortest_distance_across_A": "The shortest distance between an atom of the substrate and one of the film.", "interface_dipole_eV": "How far joining raises the film's levels against the substrate's, from where a common vacuum level puts them."}, "search": ["the learned potential PET-MAD, with D3's dispersion, relaxed 32 placings, and has a work of separation of 1.85 J/m² for this one", "Si ends, before relaxing and in one cell of its face, in Si₂, Si₂ at 1.9 Å", "Ni₃S₂ ends, before relaxing and in one cell of its face, in NiS, Ni at 1.0 Å, NiS at 2.0 Å"], "other_endings": [], "bonding": "shortest distance across 2.24 Å (S–Si, the film's atom first); contacts within 1.17 times their covalent radii and 0.7 Å of both atoms' shortest: S–Si 4.8 per nm² at 2.24–2.30 Å, Ni–Si 9.6 per nm² at 2.27–2.41 Å", "structure": {"cell_A": [[0.0, 5.431, 0.0], [-11.521, 0.0, 0.0], [0.0, 0.0, 48.0]], "symbols": "Si Si Si Si Si Si Si Si Si Si Si Si Si Si Si Si Si Si Si Si Si Si Si Si H H Si Si Si Si Si Si Si Si Si Si Si Si Si Si Si Si Si Si Si Si Si Si Si Si H H Si Si Si Si Si Si Si Si Si Si Si Si Si Si Si Si Si Si Si Si Si Si Si Si H H Ni S Ni S Ni Ni S Ni S Ni Ni S Ni S Ni Ni S Ni S Ni Ni S Ni S Ni Ni S Ni S Ni Ni S Ni S Ni Ni S Ni S Ni Ni S Ni S Ni Ni S Ni S Ni Ni S Ni S Ni Ni S Ni S Ni", "substrate_atoms": 78, "positions_from_the_learned_potential_A": [[-7.67, 1.35, 7.91], [-5.75, 0.02, 7.91], [-5.75, 4.08, 9.81], [-7.67, 2.72, 9.81], [-7.68, 1.36, 11.72], [-5.76, 0.0, 11.72], [-5.76, 4.07, 13.64], [-7.68, 2.72, 13.64], [-7.68, 1.36, 15.56], [-5.76, 0.0, 15.56], [-5.76, 4.07, 17.48], [-7.68, 2.72, 17.48], [-7.68, 1.36, 19.4], [-5.76, 0.0, 19.4], [-5.76, 4.07, 21.32], [-7.68, 2.72, 21.32], [-7.68, 1.36, 23.24], [-5.76, 0.0, 23.24], [-5.75, 4.06, 25.15], [-7.67, 2.72, 25.14], [-7.68, 1.24, 26.96], [-5.74, 5.37, 27.11], [-5.81, 3.82, 28.92], [-7.81, 2.66, 28.75], [-7.67, 2.22, 6.69], [-5.75, 4.58, 6.69], [-3.83, 1.35, 7.91], [-1.91, 0.02, 7.91], [-1.91, 4.08, 9.81], [-3.83, 2.72, 9.81], [-3.84, 1.36, 11.72], [-1.92, 0.0, 11.72], [-1.92, 4.07, 13.64], [-3.84, 2.72, 13.64], [-3.84, 1.36, 15.56], [-1.92, 0.0, 15.56], [-1.92, 4.07, 17.48], [-3.84, 2.72, 17.48], [-3.84, 1.36, 19.4], [-1.92, 0.0, 19.4], [-1.92, 4.07, 21.32], [-3.84, 2.72, 21.32], [-3.84, 1.36, 23.24], [-1.92, 0.0, 23.24], [-1.92, 4.08, 25.15], [-3.85, 2.7, 25.17], [-3.85, 1.33, 27.1], [-1.9, 0.06, 27.03], [-1.93, 4.24, 28.97], [-3.71, 2.75, 28.96], [-3.83, 2.22, 6.69], [-1.91, 4.58, 6.69], [-11.51, 1.35, 7.91], [-9.59, 0.02, 7.91], [-9.59, 4.08, 9.81], [-11.52, 2.72, 9.81], [-11.52, 1.36, 11.72], [-9.6, 0.0, 11.72], [-9.6, 4.07, 13.64], [0.0, 2.72, 13.64], [0.0, 1.36, 15.56], [-9.6, 0.0, 15.56], [-9.6, 4.07, 17.48], [0.0, 2.72, 17.48], [0.0, 1.36, 19.4], [-9.6, 0.0, 19.4], [-9.6, 4.07, 21.32], [-11.52, 2.72, 21.32], [-11.52, 1.36, 23.24], [-9.6, 0.0, 23.24], [-9.61, 4.06, 25.15], [-0.01, 2.73, 25.14], [-11.52, 1.43, 27.09], [-9.66, 0.03, 27.03], [-9.45, 4.25, 29.0], [-11.49, 2.94, 28.88], [-11.51, 2.22, 6.69], [-9.59, 4.58, 6.69], [-1.0, 0.07, 41.15], [-0.15, 2.03, 41.31], [-1.67, 3.29, 40.27], [-3.17, 1.99, 39.21], [-11.1, 2.64, 39.17], [-0.97, 5.37, 37.19], [-0.22, 1.99, 37.17], [-1.69, 3.27, 36.15], [-3.16, 1.98, 35.12], [-11.05, 2.66, 35.16], [-0.95, 5.36, 33.16], [-0.13, 1.99, 33.15], [-1.53, 3.18, 31.96], [-3.05, 1.83, 30.95], [-2.29, 5.23, 30.97], [-3.88, 2.79, 41.15], [-3.03, 4.75, 41.31], [-4.55, 0.57, 40.27], [-6.05, 4.71, 39.21], [-2.46, 5.36, 39.17], [-3.85, 2.66, 37.19], [-3.1, 4.7, 37.17], [-4.57, 0.55, 36.15], [-6.04, 4.7, 35.11], [-2.43, 5.36, 35.11], [-3.76, 2.62, 33.08], [-3.07, 4.67, 33.06], [-4.55, 0.51, 31.94], [-6.13, 4.77, 30.91], [-5.09, 2.8, 30.95], [-6.76, 0.07, 41.15], [-5.91, 2.03, 41.31], [-7.43, 3.29, 40.27], [-8.93, 1.99, 39.21], [-5.34, 2.64, 39.17], [-6.73, 5.37, 37.19], [-5.98, 1.99, 37.17], [-7.45, 3.27, 36.15], [-8.92, 2.0, 35.14], [-5.28, 2.65, 35.1], [-6.72, 5.35, 33.08], [-5.9, 1.97, 33.04], [-7.41, 3.19, 32.0], [-8.56, 1.82, 30.69], [-8.37, 5.13, 30.91], [-9.64, 2.79, 41.15], [-8.79, 4.75, 41.31], [-10.31, 0.57, 40.27], [-0.29, 4.71, 39.21], [-8.22, 5.36, 39.17], [-9.61, 2.66, 37.19], [-8.86, 4.7, 37.17], [-10.33, 0.55, 36.15], [-0.29, 4.7, 35.16], [-8.16, 5.39, 35.13], [-9.57, 2.77, 33.16], [-8.84, 4.78, 33.1], [-10.29, 0.71, 32.05], [-0.21, 4.79, 31.21], [-10.38, 3.1, 30.82]], "relaxed_positions_A": [[-7.67, 1.35, 7.91], [-5.75, 0.02, 7.91], [-5.75, 4.08, 9.81], [-7.67, 2.72, 9.81], [-7.68, 1.36, 11.72], [-5.76, 0.0, 11.72], [-5.76, 4.07, 13.64], [-7.68, 2.72, 13.64], [-7.68, 1.36, 15.56], [-5.76, 0.0, 15.56], [-5.76, 4.07, 17.48], [-7.68, 2.72, 17.48], [-7.68, 1.36, 19.4], [-5.76, 0.0, 19.4], [-5.76, 4.07, 21.32], [-7.68, 2.72, 21.32], [-7.68, 1.36, 23.24], [-5.76, 0.0, 23.24], [-5.75, 4.06, 25.15], [-7.67, 2.72, 25.14], [-7.68, 1.24, 26.96], [-5.75, 5.35, 27.1], [-5.82, 3.8, 28.9], [-7.84, 2.66, 28.75], [-7.67, 2.22, 6.69], [-5.75, 4.58, 6.69], [-3.83, 1.35, 7.91], [-1.91, 0.02, 7.91], [-1.91, 4.08, 9.81], [-3.83, 2.72, 9.81], [-3.84, 1.36, 11.72], [-1.92, 0.0, 11.72], [-1.92, 4.07, 13.64], [-3.84, 2.72, 13.64], [-3.84, 1.36, 15.56], [-1.92, 0.0, 15.56], [-1.92, 4.07, 17.48], [-3.84, 2.72, 17.48], [-3.84, 1.36, 19.4], [-1.92, 0.0, 19.4], [-1.92, 4.07, 21.32], [-3.84, 2.72, 21.32], [-3.84, 1.36, 23.24], [-1.92, 0.0, 23.24], [-1.92, 4.08, 25.16], [-3.84, 2.7, 25.17], [-3.86, 1.33, 27.1], [-1.91, 0.06, 27.04], [-1.94, 4.25, 28.99], [-3.71, 2.75, 28.95], [-3.83, 2.22, 6.69], [-1.91, 4.58, 6.69], [-11.51, 1.35, 7.91], [-9.59, 0.02, 7.91], [-9.59, 4.08, 9.81], [-11.52, 2.72, 9.81], [-11.52, 1.36, 11.72], [-9.6, 0.0, 11.72], [-9.6, 4.07, 13.64], [0.0, 2.72, 13.64], [0.0, 1.36, 15.56], [-9.6, 0.0, 15.56], [-9.6, 4.07, 17.48], [0.0, 2.72, 17.48], [0.0, 1.36, 19.4], [-9.6, 0.0, 19.4], [-9.6, 4.07, 21.32], [-11.52, 2.72, 21.32], [-11.52, 1.36, 23.24], [-9.6, 0.0, 23.24], [-9.62, 4.07, 25.16], [-0.01, 2.72, 25.15], [-11.53, 1.43, 27.12], [-9.66, 0.04, 27.05], [-9.45, 4.26, 29.02], [-11.47, 2.98, 28.89], [-11.51, 2.22, 6.69], [-9.59, 4.58, 6.69], [-0.97, 0.06, 41.19], [-0.11, 2.02, 41.34], [-1.64, 3.28, 40.31], [-3.13, 1.98, 39.25], [-11.06, 2.63, 39.21], [-0.93, 5.36, 37.23], [-0.19, 1.98, 37.21], [-1.66, 3.26, 36.19], [-3.12, 1.98, 35.15], [-11.03, 2.65, 35.2], [-0.95, 5.37, 33.18], [-0.12, 2.02, 33.17], [-1.51, 3.21, 31.99], [-3.07, 1.85, 30.97], [-2.32, 5.25, 31.0], [-3.85, 2.78, 41.19], [-2.99, 4.74, 41.34], [-4.52, 0.56, 40.31], [-6.02, 4.7, 39.25], [-2.42, 5.35, 39.21], [-3.82, 2.65, 37.23], [-3.07, 4.69, 37.21], [-4.54, 0.54, 36.19], [-6.01, 4.69, 35.15], [-2.4, 5.35, 35.14], [-3.77, 2.63, 33.09], [-3.07, 4.7, 33.09], [-4.58, 0.52, 31.98], [-6.15, 4.79, 30.89], [-5.08, 2.81, 30.94], [-6.73, 0.06, 41.19], [-5.87, 2.02, 41.34], [-7.4, 3.28, 40.31], [-8.9, 1.98, 39.25], [-5.3, 2.63, 39.21], [-6.7, 5.36, 37.23], [-5.95, 1.98, 37.21], [-7.42, 3.26, 36.19], [-8.88, 1.99, 35.18], [-5.25, 2.63, 35.12], [-6.71, 5.35, 33.13], [-5.9, 1.97, 33.07], [-7.4, 3.18, 32.03], [-8.58, 1.82, 30.73], [-8.37, 5.13, 30.95], [-9.61, 2.78, 41.19], [-8.75, 4.74, 41.34], [-10.28, 0.56, 40.31], [-0.25, 4.7, 39.25], [-8.18, 5.35, 39.21], [-9.58, 2.65, 37.23], [-8.83, 4.69, 37.21], [-10.3, 0.54, 36.19], [-0.25, 4.7, 35.18], [-8.12, 5.38, 35.17], [-9.55, 2.8, 33.24], [-8.82, 4.78, 33.15], [-10.24, 0.74, 32.11], [-0.21, 4.86, 31.23], [-10.41, 3.09, 30.9]], "largest_force_eV_per_A": 0.011}, "notes_on_the_results": {"warnings": ["Alone, the slab of Si has states deep in its gap, as a face that isn't fully reconstructed does. Its bare levels, the dipole and the work may therefore be far from a real surface's."]}, "run_times": ["structure search with the learned potential PET-MAD and D3 (138 atoms): 217 s on 16 vCPUs (Intel Xeon).", "r²SCAN+rVV10 potentials and edges of a bulk crystal in our DFT code (2 atoms): 5 s on 16 vCPUs (Intel Xeon).", "HSE06 band edges of a bulk crystal in our DFT code (2 atoms): 6 s on 16 vCPUs (Intel Xeon).", "r²SCAN+rVV10 relaxation of a slab in our DFT code, 3 runs (60 to 138 atoms): 52 to 317 s each on 16 vCPUs (AMD EPYC, Intel Xeon).", "r²SCAN+rVV10 single point of a slab in our DFT code, 3 runs (60 to 138 atoms): 54 to 335 s each on 16 vCPUs (AMD EPYC, Intel Xeon)."]}